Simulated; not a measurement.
{"series": "Ordered monolayers: R–SH → RS* + H*; bare monoclinic HfO₂(001); 1.90 molecules per nm²", "what_changes": "the tail", "about": "These values are gathered from the members' own records, and the series may have further members that aren't given here. A pair of members is compared in the methods that have both. The methods disagree on it if two put it in opposite orders, each by more than any stated margin, and it's otherwise too close to tell if one is within that margin. Signs are counted likewise. A percentage is null where the mean size is within the margin. Agreement between methods doesn't show that they're right.", "quantities": [{"quantity": "the energy of the equation, per molecule, in eV", "methods_and_checks": ["Plane-wave PAW DFT in VASP 6.6.1, at 0 K with no vibrations. rev-vdW-DF2 relaxed the structures, and r²SCAN+rVV10, optB88-vdW and BEEF-vdW are single points on those. These calculations missed our marks against measured monolayers, as their changes of work function are off by 69 to 87%, mostly too negative, and their energies are unchecked. A second, harder search of 55 random layers found a packing over 0.1 eV lower for 3 of them, by up to 0.3 eV (16%). It moved their changes of work function, which depend strongly on the packing, by about 0.14 eV (12%) on average, and by up to 1.6 eV."], "members": [{"member": "R = 1H,1H,2H,2H-perfluorohexyl", "note": "One of the face's O has moved by 2.5 Å under the layer, and the values include that change of the face.", "rev-vdW-DF2": -2.09, "r²SCAN+rVV10": -2.49, "optB88-vdW": -2.43, "BEEF-vdW": -1.68}, {"member": "R = pentafluorophenyl", "rev-vdW-DF2": -2.03, "r²SCAN+rVV10": -2.36, "optB88-vdW": -2.26, "BEEF-vdW": -1.66}, {"member": "R = 1H,1H,2H,2H-perfluorodecyl", "rev-vdW-DF2": -2.27, "r²SCAN+rVV10": -2.63, "optB88-vdW": -2.79, "BEEF-vdW": -2.01}], "agreement": {"margin": 0.1, "all methods": {"on_each_member's_sign": {"agree": 3, "disagree": 0}, "on_each_pair's_order": {"agree": 2, "disagree": 0, "too_close_to_tell": 1}}, "r²SCAN+rVV10 against rev-vdW-DF2": {"on_each_member's_sign": {"agree": 3, "disagree": 0}, "on_each_pair's_order": {"agree": 2, "disagree": 0, "too_close_to_tell": 1}, "mean_difference": -0.363, "mean_absolute_difference_as_percent_of_the_mean_size": 17.1, "mean_absolute_difference_in_changes_between_members_as_percent_of_their_mean_size": 29.2}, "optB88-vdW against rev-vdW-DF2": {"on_each_member's_sign": {"agree": 3, "disagree": 0}, "on_each_pair's_order": {"agree": 2, "disagree": 0, "too_close_to_tell": 1}, "mean_difference": -0.363, "mean_absolute_difference_as_percent_of_the_mean_size": 17.1, "mean_absolute_difference_in_changes_between_members_as_percent_of_their_mean_size": 120.8}, "BEEF-vdW against rev-vdW-DF2": {"on_each_member's_sign": {"agree": 3, "disagree": 0}, "on_each_pair's_order": {"agree": 2, "disagree": 0, "too_close_to_tell": 1}, "mean_difference": 0.347, "mean_absolute_difference_as_percent_of_the_mean_size": 16.3, "mean_absolute_difference_in_changes_between_members_as_percent_of_their_mean_size": 62.5}}}, {"quantity": "the change of work function, in eV", "methods_and_checks": ["Plane-wave PAW DFT in VASP 6.6.1, at 0 K with no vibrations. rev-vdW-DF2 relaxed the structures, and r²SCAN+rVV10, optB88-vdW and BEEF-vdW are single points on those. These calculations missed our marks against measured monolayers, as their changes of work function are off by 69 to 87%, mostly too negative, and their energies are unchecked. A second, harder search of 55 random layers found a packing over 0.1 eV lower for 3 of them, by up to 0.3 eV (16%). It moved their changes of work function, which depend strongly on the packing, by about 0.14 eV (12%) on average, and by up to 1.6 eV."], "members": [{"member": "R = 1H,1H,2H,2H-perfluorohexyl", "note": "One of the face's O has moved by 2.5 Å under the layer, and the values include that change of the face.", "rev-vdW-DF2": -0.47, "r²SCAN+rVV10": -0.47, "optB88-vdW": -0.46, "BEEF-vdW": -0.43}, {"member": "R = pentafluorophenyl", "rev-vdW-DF2": 0.43, "r²SCAN+rVV10": 0.46, "optB88-vdW": 0.44, "BEEF-vdW": 0.49}, {"member": "R = 1H,1H,2H,2H-perfluorodecyl", "rev-vdW-DF2": -0.61, "r²SCAN+rVV10": -0.6, "optB88-vdW": -0.61, "BEEF-vdW": -0.58}], "agreement": {"margin": 0.3, "all methods": {"on_each_member's_sign": {"agree": 3, "disagree": 0}, "on_each_pair's_order": {"agree": 2, "disagree": 0, "too_close_to_tell": 1}}, "r²SCAN+rVV10 against rev-vdW-DF2": {"on_each_member's_sign": {"agree": 3, "disagree": 0}, "on_each_pair's_order": {"agree": 2, "disagree": 0, "too_close_to_tell": 1}, "mean_difference": 0.0133, "mean_absolute_difference_as_percent_of_the_mean_size": 2.6, "mean_absolute_difference_in_changes_between_members_as_percent_of_their_mean_size": 2.9}, "optB88-vdW against rev-vdW-DF2": {"on_each_member's_sign": {"agree": 3, "disagree": 0}, "on_each_pair's_order": {"agree": 2, "disagree": 0, "too_close_to_tell": 1}, "mean_difference": 0.00667, "mean_absolute_difference_as_percent_of_the_mean_size": 1.3, "mean_absolute_difference_in_changes_between_members_as_percent_of_their_mean_size": 1.0}, "BEEF-vdW against rev-vdW-DF2": {"on_each_member's_sign": {"agree": 3, "disagree": 0}, "on_each_pair's_order": {"agree": 2, "disagree": 0, "too_close_to_tell": 1}, "mean_difference": 0.0433, "mean_absolute_difference_as_percent_of_the_mean_size": 8.6, "mean_absolute_difference_in_changes_between_members_as_percent_of_their_mean_size": 2.9}}}]}